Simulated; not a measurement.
{"formula": "Ca2Y3Sn4", "space_group": "P2_1/c", "property": "plasma frequency and Fermi velocity", "method": {"name": "r²SCAN", "program": "The DFT code and BoltzTraP2 26.3.1", "known_error": "In our tests on 28 metals, its plasma frequencies missed the measured ones by 13% in the median and were mostly too high, most of all in the magnets Fe and FeSn, at 1.7 and 2.6 times the measured."}, "notes": ["BoltzTraP2 interpolated the bands from 2238 irreducible k-points. The sums over the Fermi surface are at 300 K, without spin–orbit coupling. The plasma frequency is Drude's, unscreened. All electrons are taken to have one mean free path λ, which isn't calculated. Correlations that make electrons heavier are left out.", "These are the figures of the magnetic order that is given, and can change much with that order."], "caution": "Some of these results are doubtful; see the notes after them.", "values": {"plasma_frequency_eV": 1.04, "rms_fermi_velocity_1e5_m_per_s": 2.06, "resistivity_times_mean_free_path_1e-16_ohm_m2": 104, "lowest_plasma_frequency_eV": 0.76, "highest_plasma_frequency_eV": 1.24, "resistivity_times_mean_free_path_along_best_axis_1e-16_ohm_m2": 77.3, "resistivity_times_mean_free_path_along_worst_axis_1e-16_ohm_m2": 168, "spin_polarisation_of_current_percent": 84}, "structure": {"cell": {"a": 8.292, "b": 8.428, "c": 7.941, "beta": 107.17}, "sites": [["Ca", "4e", 0.3082, 0.1834, 0.4324], ["Y", "2a", 0, 0, 0], ["Y", "4e", 0.2547, 0.6692, 0.2473], ["Sn", "4e", 0.0061, 0.1292, 0.633], ["Sn", "4e", 0.4145, 0.534, 0.6392]], "relaxed_in": "r²SCAN", "starting_structure": "a guess, made by putting other elements into another crystal's structure, and relaxing or resizing it with learned potentials"}, "ground_state": {"method": "r²SCAN", "program": "dft", "energy_above_hull_meV_per_atom": 0, "magnetic_order": "ferromagnetic", "kind_of_order_is_decided_in_this_method": false}, "notes_on_the_results": {"notes": ["The plasma frequency is 1.24 eV at 14° from c, 1.06 along b and 0.76 at 14° from the normal to the bc plane, with a root mean square of 1.04.", "The resistivity times λ is 77.3 × 10⁻¹⁶ Ω m² at 20° from c, 101 along b and 168 at 20° from the normal to the bc plane, with a harmonic mean of 104.", "The mean plasma frequency is 1.00 eV for the majority spin and 0.29 eV for the minority spin, which add in squares. In these sums the two spins have 0.23 and 0.06 states per eV and atom, with root-mean-square velocities of 2.20 and 1.31 × 10⁵ m/s. With one relaxation time, the current's spin polarisation is 84%, in favour of the majority spin.", "In this method it has few carriers, whose number rests on a slight overlap of the bands, so these figures are only rough.", "The remaining notes are on the crystal's structure and ground state.", "The magnetic order is undecided, since the lowest states are too close to rank with confidence. DFT often gives a metal weak moments that the real one lacks, so this one's may not be real."]}, "run_times": {"this_property": ["r²SCAN single point with band energies, 12 runs (18 atoms, 180 k-points, spin-polarised): from 64 s (bands at 50 k-points) to 4.2 min (bands at 746 k-points) on 16 vCPUs (AMD EPYC), summing to 33 min.", "BoltzTraP2, band interpolation and Boltzmann transport, 5 runs (18 atoms): from 3 s (12 bands, 50 irreducible k-points) to 25 s (13 bands, 2,238 irreducible k-points) on 4 vCPUs (AMD EPYC), summing to 41 s.", "Together these used 8.9 vCPU-hours."]}}